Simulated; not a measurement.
{"title": "Ordered monolayers of R–COOH (R = 12,12,12-trifluorododecyl) on bare Al(111)", "method": "Plane-wave PAW DFT in VASP 6.6.1, at 0 K with no vibrations. rev-vdW-DF2 relaxed the structures, and r²SCAN+rVV10, optB88-vdW and BEEF-vdW are single points on those. The three vdW-DFs use VASP's recommended PAW datasets at 500 eV, and r²SCAN+rVV10 harder ones at 600 eV. The single points have real-space projectors, a dipole correction and on a metal a finer mesh of k-points than the relaxations. Smearing is Gaussian, of 0.15 eV on a metal and otherwise 0.03, and energies are extrapolated to none. At each density, rigid molecules with extended chains were packed from random starts, the learned potential PET-MAD-S with D3 relaxed and varied the best of those, and DFT relaxed the lowest few. The free molecule is the lowest of up to four conformers, with its chain extended.", "known_errors": "This kind of calculation missed our marks against measured monolayers, each of which was compared at its measured density, or else at the one with the lowest energy per molecule. For 33 layers the change of work function was off by 0.5 to 0.6 eV (69 to 87%, by the functional), mostly too negative, which is about as poor as guessing one value. Only 8 of those were measured from a clean face, and there rev-vdW-DF2 was off by 0.4 eV (56%). The tilts of 22 were off by 23° (109%), mostly too large. The thicknesses of 13 were off by 18%, and the densities of 18 by 19%, both mostly too small. The energies are unchecked. A second, harder search of 55 random layers found a packing over 0.1 eV lower for 3 of them, by up to 0.3 eV (16%). It moved their changes of work function, which depend strongly on the packing, by about 0.14 eV (12%) on average, and by up to 1.6 eV. Finer k-points moved 16 layers' energies by at most 0.02 eV (0.3% on average). The layer is a perfect crystal with at most three molecules in its cell, on a flat face. So small a cell can space the heads unevenly, which overstates a layer's crowding. A real layer has disordered chains, domains and pinholes, and may rebuild the face, as thiolates do on Cu, Ag and Au by binding adatoms. The search started from the stated form of the head, with acidic protons free to move, so another form may be lower. No barrier to forming the layer, or to its falling apart, was calculated. The energies leave out the entropy that a gas loses on binding, and any solvent, so they don't by themselves say which density forms. ", "face": {"name": "bare Al(111)", "made": "The slab was cut from the bulk crystal, with 4 atomic layers. The lowest 2 are held at the bulk's places. It keeps the lattice constants of r²SCAN+rVV10, and was relaxed again in each layer's own cell.", "known_error": "This slab is thin: in single points with six more planes, three layers bound 0.05 to 0.14 eV (3 to 4%) more weakly, and their changes of work function were up to 0.1 eV (8%) more negative."}, "molecule": {"formula": "C₁₃H₂₃F₃O₂", "smiles": "OC(=O)CCCCCCCCCCCC(F)(F)F", "R": "12,12,12-trifluorododecyl"}, "equation": "R–COOH → RCOO* + ½ H₂", "notation": "* marks what is on the face, and a negative energy is downhill from the clean face and the gas. A tilt is from the face's normal, and the thickness runs from the clean face's highest atom to each molecule's highest, both other than H, and is averaged over the cell's molecules. The change of work function is that of the vacuum level over the face, against that under the slab.", "layers": [{"molecules_per_nm²": 4.84, "area_per_molecule_Å²": 20.7, "molecules_in_the_cell": 1, "k_points": "10×10", "energy_of_the_equation_per_molecule_eV": {"rev-vdW-DF2": -2.71, "r²SCAN+rVV10": -2.79, "optB88-vdW": -3.3, "BEEF-vdW": -2.34}, "energy_per_area_in_rev-vdW-DF2_eV_per_nm²": -13.1, "change_of_work_function_eV": {"rev-vdW-DF2": -0.09, "r²SCAN+rVV10": -0.24, "optB88-vdW": -0.03, "BEEF-vdW": 0.0}, "work_function_of_the_clean_slab_eV": {"rev-vdW-DF2": 4.32, "r²SCAN+rVV10": 4.21, "optB88-vdW": 4.26, "BEEF-vdW": 4.32}, "tilt_of_each_tail_degrees": [34], "thickness_Å": 16.7, "gauche_bonds_within_the_cell's_tails": 0, "each_molecule's_bonds_to_the_face_Å": ["O–Al 1.92, O–Al 1.94"], "packings_relaxed_with_the_potential": 58, "DFT's_other_packings_above_it_eV_per_molecule": [0.01, 0.04]}, {"molecules_per_nm²": 4.15, "area_per_molecule_Å²": 24.1, "molecules_in_the_cell": 2, "k_points": "4×9", "energy_of_the_equation_per_molecule_eV": {"rev-vdW-DF2": -2.76, "r²SCAN+rVV10": -2.78, "optB88-vdW": -3.33, "BEEF-vdW": -2.5}, "energy_per_area_in_rev-vdW-DF2_eV_per_nm²": -11.4, "change_of_work_function_eV": {"rev-vdW-DF2": -0.27, "r²SCAN+rVV10": -0.4, "optB88-vdW": -0.22, "BEEF-vdW": -0.18}, "work_function_of_the_clean_slab_eV": {"rev-vdW-DF2": 4.23, "r²SCAN+rVV10": 4.15, "optB88-vdW": 4.21, "BEEF-vdW": 4.27}, "tilt_of_each_tail_degrees": [42, 41], "thickness_Å": 15.3, "gauche_bonds_within_the_cell's_tails": 0, "each_molecule's_bonds_to_the_face_Å": ["O–Al 1.93, O–Al 1.94", "O–Al 1.92, O–Al 1.94"], "packings_relaxed_with_the_potential": 80, "DFT's_other_packings_above_it_eV_per_molecule": [0.1, 0.11]}, {"molecules_per_nm²": 3.63, "area_per_molecule_Å²": 27.6, "molecules_in_the_cell": 1, "k_points": "8×8", "energy_of_the_equation_per_molecule_eV": {"rev-vdW-DF2": -2.76, "r²SCAN+rVV10": -2.76, "optB88-vdW": -3.32, "BEEF-vdW": -2.59}, "energy_per_area_in_rev-vdW-DF2_eV_per_nm²": -10.0, "change_of_work_function_eV": {"rev-vdW-DF2": -0.36, "r²SCAN+rVV10": -0.48, "optB88-vdW": -0.32, "BEEF-vdW": -0.28}, "work_function_of_the_clean_slab_eV": {"rev-vdW-DF2": 4.27, "r²SCAN+rVV10": 4.17, "optB88-vdW": 4.23, "BEEF-vdW": 4.28}, "tilt_of_each_tail_degrees": [48], "thickness_Å": 14.3, "gauche_bonds_within_the_cell's_tails": 0, "each_molecule's_bonds_to_the_face_Å": ["O–Al 1.92, O–Al 1.93"], "packings_relaxed_with_the_potential": 76, "DFT's_other_packings_above_it_eV_per_molecule": [0.01, 0.03]}], "between_the_densities": {"molecules_per_nm²_with_the_lowest_energy_per_molecule": {"rev-vdW-DF2": 3.63, "r²SCAN+rVV10": 4.84, "optB88-vdW": 4.15, "BEEF-vdW": 3.63}, "one_density_is_within_0.05_eV_of_the_lowest_in_every_method": true, "energy_of_each_added_molecule_eV": {"from 3.63 to 4.15 per nm²": {"rev-vdW-DF2": -2.7, "r²SCAN+rVV10": -2.9, "optB88-vdW": -3.4, "BEEF-vdW": -1.9}, "from 4.15 to 4.84 per nm²": {"rev-vdW-DF2": -2.4, "r²SCAN+rVV10": -2.8, "optB88-vdW": -3.1, "BEEF-vdW": -1.4}}, "note": "An added molecule's energy is a small difference between two layers, which magnifies their errors several times."}, "structure_of_one_layer": {"molecules_per_nm²": 4.15, "cell_Å": [[-9.871, -2.442, 0.0], [0.0, -4.885, 0.0], [0.0, 0.0, 42.0]], "atoms_Å": ["Al -2.82 -3.26 1.00 held", "Al -1.41 -4.07 3.30 held", "Al 0.03 0.02 5.62", "Al -8.43 -3.27 8.29", "Al 0.00 -3.26 1.00 held", "Al -8.46 -6.51 3.30 held", "Al -7.06 -2.48 5.64", "Al -5.65 -3.26 8.21", "Al -1.41 -0.81 1.00 held", "Al 0.00 -1.63 3.30 held", "Al -8.51 -4.86 5.69", "Al -7.05 -5.74 7.92", "Al -7.05 -5.70 1.00 held", "Al -5.64 -1.63 3.30 held", "Al -4.24 -2.48 5.62", "Al -2.81 -3.22 8.15", "Al -8.46 -3.26 1.00 held", "Al -7.05 -4.07 3.30 held", "Al -5.67 -4.87 5.60", "Al -4.24 -5.71 7.80", "Al -5.64 -3.26 1.00 held", "Al -4.23 -4.07 3.30 held", "Al -2.82 -4.86 5.59", "Al -1.41 -0.78 7.86", "Al -4.23 -5.70 1.00 held", "Al -2.82 -1.63 3.30 held", "Al -1.42 -2.46 5.61", "Al -0.01 -3.27 8.18", "O -3.06 -3.39 10.05", "C -4.17 -3.78 10.58", "O -5.32 -3.50 10.11", "C -4.06 -4.69 11.78", "C -5.37 -5.27 12.29", "C -5.13 -6.21 13.47", "C -6.41 -6.76 14.10", "C -6.12 -7.70 15.27", "C -7.38 -8.20 15.98", "C -7.07 -9.13 17.16", "C -8.32 -9.59 17.90", "C -8.01 -10.49 19.10", "C -9.26 -10.92 19.87", "C -8.91 -11.78 21.09", "C -10.11 -12.17 21.90", "F -11.05 -12.87 21.14", "F -10.78 -11.09 22.41", "F -9.80 -12.98 22.95", "H -3.37 -5.50 11.46", "H -3.52 -4.15 12.57", "H -5.89 -5.81 11.47", "H -6.05 -4.44 12.59", "H -4.49 -7.04 13.14", "H -4.55 -5.67 14.25", "H -7.03 -5.92 14.45", "H -7.00 -7.29 13.32", "H -5.48 -7.18 16.00", "H -5.53 -8.57 14.91", "H -8.03 -8.72 15.25", "H -7.96 -7.33 16.34", "H -6.40 -8.61 17.86", "H -6.51 -10.01 16.79", "H -9.00 -10.13 17.21", "H -8.89 -8.71 18.25", "H -7.32 -9.96 19.79", "H -7.46 -11.39 18.76", "H -9.93 -11.48 19.20", "H -9.81 -10.03 20.20", "H -8.23 -11.25 21.77", "H -8.41 -12.71 20.79", "O -8.64 -3.53 10.20", "C -9.27 -4.51 10.74", "O -9.80 -5.47 10.08", "C -9.35 -4.58 12.25", "C -10.54 -5.38 12.77", "C -10.43 -5.72 14.26", "C -11.59 -6.60 14.75", "C -11.45 -7.07 16.20", "C -12.59 -7.99 16.64", "C -12.43 -8.50 18.08", "C -13.55 -9.43 18.53", "C -13.35 -9.93 19.96", "C -14.47 -10.85 20.46", "C -14.25 -11.23 21.93", "C -15.37 -12.03 22.51", "F -15.60 -13.20 21.81", "F -16.57 -11.36 22.51", "F -15.13 -12.40 23.80", "H -8.40 -5.06 12.57", "H -9.32 -3.55 12.64", "H -10.62 -6.31 12.19", "H -11.47 -4.82 12.57", "H -9.48 -6.25 14.44", "H -10.39 -4.79 14.87", "H -12.54 -6.04 14.64", "H -11.67 -7.48 14.09", "H -11.40 -6.19 16.88", "H -10.48 -7.60 16.32", "H -12.65 -8.85 15.95", "H -13.55 -7.45 16.55", "H -12.37 -7.63 18.77", "H -11.46 -9.02 18.17", "H -13.62 -10.29 17.84", "H -14.52 -8.90 18.46", "H -13.27 -9.06 20.64", "H -12.38 -10.45 20.04", "H -14.52 -11.76 19.84", "H -15.44 -10.33 20.35", "H -14.14 -10.33 22.55", "H -13.33 -11.82 22.05"]}, "run_times": ["rev-vdW-DF2 relaxation of a molecule in VASP, with the learned potential PET-MAD-S choosing the steps, 2 runs (41 atoms): 472 to 849 s each on 32 vCPUs (AMD EPYC).", "single points of a molecule in VASP, in rev-vdW-DF2, optB88-vdW, BEEF-vdW (41 atoms): 527 s on 32 vCPUs (AMD EPYC).", "single points of a molecule in VASP, in r²SCAN+rVV10 (41 atoms): 388 s on 32 vCPUs (Intel Xeon).", "rev-vdW-DF2 relaxation of a molecule in VASP, with the learned potential PET-MAD-S choosing the steps (2 atoms): 160 s on 8 vCPUs (AMD EPYC).", "single points of a molecule in VASP, in rev-vdW-DF2, optB88-vdW, BEEF-vdW (2 atoms): 206 s on 8 vCPUs (AMD EPYC).", "single points of a molecule in VASP, in r²SCAN+rVV10 (2 atoms): 183 s on 8 vCPUs (AMD EPYC).", "search over packings with the learned potential PET-MAD-S and D3, 2 runs (52 to 56 atoms): 252 to 281 s each on 16 vCPUs (AMD EPYC, Intel Xeon).", "rev-vdW-DF2 relaxation in VASP, with the learned potential PET-MAD-S choosing the steps, 9 runs (52 to 108 atoms): 564 to 2,617 s each on 32 vCPUs (AMD EPYC, Intel Xeon).", "rev-vdW-DF2 relaxation in VASP, with the learned potential PET-MAD-S choosing the steps, 7 runs (12 to 28 atoms): 477 to 1,296 s each on 16 vCPUs (AMD EPYC, Intel Xeon).", "single points in VASP, in rev-vdW-DF2, optB88-vdW, BEEF-vdW, 4 runs (52 to 108 atoms): 1,036 to 1,713 s each on 32 vCPUs (AMD EPYC, Intel Xeon).", "single points in VASP, in r²SCAN+rVV10, 6 runs (12 to 108 atoms): 706 to 3,128 s each on 32 vCPUs (AMD EPYC, Intel Xeon).", "single points in VASP, in rev-vdW-DF2, with spin, 3 runs (52 to 108 atoms): 313 to 947 s each on 32 vCPUs (AMD EPYC, Intel Xeon).", "single points in VASP, in rev-vdW-DF2, optB88-vdW, BEEF-vdW, 4 runs (12 to 28 atoms): 534 to 1,054 s each on 16 vCPUs (AMD EPYC).", "search over packings with the learned potential PET-MAD-S and D3 (108 atoms): 631 s on 32 vCPUs (Intel Xeon)."]}